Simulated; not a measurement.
{"formula": "InAlF4", "space_group": "I4/mcm", "property": "effective masses", "method": {"name": "r²SCAN without spin–orbit coupling or phonons, as the bare bands' conductivity masses, averaged over each edge's carriers at 300 K", "program": "The DFT code and BoltzTraP2 26.3.1", "known_error": "We have no test on bands as narrow as its holes', whose masses depend strongly on the functional, and whose real carriers often hop as small polarons, while in our tests the electrons' masses of 12 semiconductors were 8% off HSE06's."}, "notes": ["A carrier's mass is the harmonic mean over directions.", "The distance to the next band is the least at one k-point, among the states within 0.1 eV of the edge.", "Spin–orbit coupling on its heavy atoms can change the masses markedly.", "Coordinates of k are in the reciprocal axes of the conventional cell.", "The remaining notes are on the crystal's structure and ground state.", "The gap of a halide in r²SCAN is typically 25 to 35% too narrow, by our tests."], "caution": "The crystal's structure or ground state is in some doubt; see the notes after the results.", "structure": {"cell": {"a": 5.072, "c": 12.762}, "sites": [["In", "4b", 0, 0.5, 0.25], ["Al", "4c", 0, 0, 0], ["F", "8f", 0, 0, 0.1392], ["F", "8h", 0.2031, 0.7031, 0]], "relaxed_in": "r²SCAN", "starting_structure": "a guess, made by putting other elements into another crystal's structure, and relaxing or resizing it with learned potentials"}, "values": {"electron_mass_mₑ": 0.55, "electron_masses_by_direction_mₑ": {"in the ab plane": 0.39, "along c": 2.8}, "electron_density_of_states_mass_mₑ": 1.3, "effective_density_of_conduction_states_at_300_K_per_cm3": 3.8e+19, "conduction_bottom_at": "zone-boundary point k = (0.5, 0.5, 0)", "distance_to_the_next_conduction_band_eV": 0.0, "hole_mass_mₑ": 5.1, "hole_masses_by_direction_mₑ": {"in the ab plane": 3.6, "along c": 26}, "hole_density_of_states_mass_mₑ": 6.7, "effective_density_of_valence_states_at_300_K_per_cm3": 4.4e+20, "valence_top_at": "zone-boundary point k = (0, 0, 1)", "distance_to_the_next_valence_band_eV": 0.73}, "ground_state": {"method": "r²SCAN", "program": "dft", "energy_above_hull_meV_per_atom": 39, "magnetic_order": "none"}, "notes_on_the_results": {"notes": ["The remaining notes are on the crystal's structure and ground state.", "Another structure of this formula, one built by analogy with a form of TlAlF₄, in space group Imma, lies 17 meV per atom below the crystal."]}, "run_times": {"this_property": ["r²SCAN single point with band energies (12 atoms, 75 k-points, bands at 46 k-points): 10 s on 4 vCPUs (AMD EPYC).", "r²SCAN single point with band energies, 5 runs (12 atoms, 75 k-points): from 7 s (bands at 250 k-points) to 10 s (bands at 320 k-points) on 16 vCPUs (AMD EPYC), summing to 42 s.", "BoltzTraP2, band interpolation and Boltzmann transport (12 atoms, 4 bands, 785 irreducible k-points): 29 s on 4 vCPUs (AMD EPYC).", "Together these used 14 vCPU-minutes."]}}